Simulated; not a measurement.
{"material": "Fd-3m C(111) on P6₃mc MgTe(10-10)", "family": "junctions of semiconductors and insulators", "design": {"substrate": "MgTe", "film": "C", "fit": 1}, "method": "One abrupt interface between two stoichiometric slabs in vacuum, at 0 K, with the film strained to the substrate. Indices are on the axes of each space group's standard setting. Each crystal was relaxed beforehand in r²SCAN+rVV10 in VASP. The learned potential PET-MAD ranked its faces and endings, and with D3 chose the arrangement, and but for magnetic metals and some other magnets set the film's thinning and inner displacements and each slab's far face, which DFT holds as they are. r²SCAN+rVV10 in our DFT code (PAW, 480 eV, dipole correction) relaxed up to 6 Å on each side of the interface, and the same atoms of each slab alone, for up to three pairs of endings. The values are those of the pair with the highest work of separation less the cost of its two cuts, which is the potential's less what the bare slabs gain in DFT. A bare slab of diamond, Si, Ge or SiC is then run again, as a single point, from parallel spins on its atoms that lack a fourth neighbour. If that lowers it by over 0.02 J/m², the joined cell is run from the same start. A cell that spin lowers by over 0.005 J/m², and leaves with a force of over 0.3 eV/Å, is relaxed again with it, and each cell's lowest state counts. That is done for the first pair of endings, and for any other that trails it by less than the first's bare slabs gain plus 0.15 J/m², and their ranking then counts each joined cell's gain too. Band edges are those of the unstrained bulk crystals in HSE06, plus any spin–orbit shift, lined up by the atoms' potentials in each slab's middle, and followed to the interface along any field there. The spin–orbit shifts of MgTe are from r²SCAN in VASP.", "check_against_measurements": {"summary": "The valence offsets were compared with published measurements on 103 pairs, whatever face was measured, and the conduction offsets on 40, many of them derived from measured gaps. They were 0.91 and 0.93 eV off (root mean square). Half of the valence offsets were within 0.38 eV, but 19 missed by over 1 eV, and the worst by 3.9 eV. Sorted afterwards, those with a face that is said to be made neutral by a partly filled plane, or with a warning of a field, did no better than predicting no change, and those with a gap of over 6 eV were about 1.2 eV off. The work and the dipole are unchecked. About a fifth of the library was added after this comparison: most of its magnets, ordered alloys and semimetals, every crystal of over 24 atoms, and those with Pr, Nd or a noble gas.", "properties": {"valence offset": {"bar": "missed, with a mean error in a change of 0.92 eV, against a bar of 0.35 and 1.76 for predicting no change", "least_change_taken_as_resolved": "0.95 eV"}, "conduction offset": {"bar": "missed, with a mean error in a change of 0.70 eV, against a bar of 0.35 and 1.42 for predicting no change", "least_change_taken_as_resolved": "0.95 eV"}}}, "known_limit": "Our DFT code often warns that a k-mesh, which is shifted off Γ, lacks the crystal's symmetry. For 107 bulk crystals with that warning, the HSE06 gaps were within 0.1 eV of VASP's. Its effect on the slabs is untested.", "warnings": ["Nothing tests how far the two crystals would react in time, or whether this interface could be grown. Other faces, endings or oxygen contents can give very different values."], "caution": "Some of these results are doubtful; see the notes after them.", "substrate": {"formula": "MgTe", "space_group": "P6_3mc", "lattice_lengths_A": [4.554, 4.554, 7.436], "face": "(10-10)", "cells_in_the_ending": 1, "outer_planes_before_relaxing": "MgTe, MgTe at 1.3 Å", "on_the_relaxed_bare_face": "each element's outermost atom lies at a depth of 0.0 Å for Te and 0.9 Å for Mg", "hse06_gap_eV": 3.11, "r2scan_rvv10_gap_without_spin_orbit_coupling_eV": 3.15, "spin_orbit_coupling_included": true, "bare_ionisation_energy_eV": 6.28, "bare_electron_affinity_eV": 3.17}, "film": {"formula": "C", "space_group": "Fd-3m", "lattice_lengths_A": [3.559, 3.559, 3.559], "face": "(111)", "cells_in_the_ending": 1, "outer_planes_before_relaxing": "C, C at 0.5 Å, C at 2.1 Å, C at 2.6 Å", "note": "The lattice lengths are the unstrained crystal's, and the bare levels the strained film's.", "hse06_gap_eV": 5.3, "r2scan_rvv10_gap_without_spin_orbit_coupling_eV": 4.34, "spin_orbit_coupling_included": false, "bare_ionisation_energy_eV": 6.54, "bare_electron_affinity_eV": 1.23}, "fit": "6 cells of C(111) on 1 of MgTe(10-10), with [1-21] along [1-210], in 33.9 Å² and 110 atoms; the film is strained by +4.5% and −1.5% in the plane and −0.1% along its normal", "values": {"valence_offset_eV": -0.67, "conduction_offset_eV": 1.52, "work_of_separation_J_per_m2": null, "shortest_distance_across_A": 2.2, "interface_dipole_eV": -0.41, "alignment": "straddling (type I), with the lower conduction edge in MgTe and the higher valence edge in MgTe"}, "standard_errors": {}, "definitions": {"valence_offset_eV": "The film's valence edge less the substrate's.", "conduction_offset_eV": "The film's conduction edge less the substrate's.", "work_of_separation_J_per_m2": "The energy to part the interface into two relaxed slabs, with the film still strained.", "shortest_distance_across_A": "The shortest distance between an atom of the substrate and one of the film.", "interface_dipole_eV": "How far joining raises the film's levels against the substrate's, from where a common vacuum level puts them."}, "search": ["MgTe ends, before relaxing and in one cell of its face, in MgTe, MgTe at 1.3 Å", "C ends, before relaxing and in one cell of its face, in C, C at 0.5 Å, C at 2.1 Å, C at 2.6 Å", "the far face of C, away from the interface, is capped with hydrogen, which the count of atoms includes"], "other_endings": [], "bonding": "shortest distance across 2.20 Å (C–Te, the film's atom first); contacts within 1.17 times their covalent radii and 0.7 Å of both atoms' shortest: C–Te 3.0 per nm² at 2.20 Å, C–Mg 8.9 per nm² at 2.22–2.49 Å", "structure": {"cell_A": [[4.554, 0.0, 0.0], [0.0, 7.436, 0.0], [0.0, 0.0, 46.08]], "symbols": "Mg Te Mg Te Mg Te Mg Te Mg Te Mg Te Mg Te Mg Te Mg Te Mg Te C C C C C C C C C C C C C C H C C C C C C C C C C C C C C H C C C C C C C C C C C C C C H C C C C C C C C C C C C C C H C C C C C C C C C C C C C C H C C C C C C C C C C C C C C H", "substrate_atoms": 20, "positions_from_the_learned_potential_A": [[0.0, 6.94, 7.38], [4.55, 4.42, 6.52], [2.28, 3.75, 7.95], [2.28, 0.88, 8.08], [2.28, 7.42, 10.74], [2.28, 4.64, 10.65], [0.0, 3.74, 12.0], [0.0, 0.95, 12.0], [4.55, 0.02, 14.63], [4.55, 4.66, 14.63], [2.28, 3.74, 15.94], [2.28, 0.95, 15.94], [2.28, 0.02, 18.57], [2.28, 4.66, 18.57], [4.55, 3.53, 19.7], [0.0, 0.82, 19.96], [0.02, 7.2, 23.3], [4.55, 4.69, 22.23], [2.27, 4.4, 23.7], [2.3, 1.26, 23.42], [1.52, 2.16, 38.46], [2.29, 0.93, 37.97], [2.29, 0.93, 36.43], [0.77, 0.93, 35.92], [0.78, 0.93, 34.39], [1.53, 2.17, 33.87], [1.54, 2.17, 32.34], [2.29, 0.93, 31.82], [2.3, 0.93, 30.28], [0.77, 0.93, 29.77], [0.78, 0.92, 28.22], [1.53, 2.17, 27.72], [1.54, 2.19, 26.13], [2.3, 0.94, 25.63], [1.52, 2.16, 39.56], [1.52, 4.64, 38.46], [2.29, 3.4, 37.97], [2.29, 3.4, 36.43], [0.77, 3.4, 35.92], [0.78, 3.41, 34.39], [1.53, 4.64, 33.87], [1.54, 4.64, 32.34], [2.29, 3.41, 31.82], [2.3, 3.41, 30.28], [0.77, 3.41, 29.77], [0.77, 3.41, 28.23], [1.53, 4.65, 27.74], [1.55, 4.64, 26.13], [2.3, 3.41, 25.68], [1.52, 4.64, 39.56], [3.8, 3.4, 38.46], [0.01, 2.16, 37.97], [0.02, 2.17, 36.43], [3.05, 2.17, 35.92], [3.06, 2.17, 34.39], [3.81, 3.41, 33.87], [3.81, 3.41, 32.34], [0.01, 2.17, 31.82], [0.02, 2.17, 30.28], [3.05, 2.17, 29.77], [3.06, 2.17, 28.22], [3.82, 3.41, 27.83], [3.82, 3.4, 25.94], [0.03, 2.18, 25.79], [3.8, 3.4, 39.56], [1.52, 7.12, 38.46], [2.29, 5.88, 37.97], [2.29, 5.88, 36.43], [0.77, 5.88, 35.92], [0.78, 5.88, 34.39], [1.53, 7.12, 33.87], [1.54, 7.12, 32.34], [2.29, 5.88, 31.82], [2.3, 5.88, 30.28], [0.77, 5.88, 29.77], [0.78, 5.89, 28.22], [1.54, 7.13, 27.69], [1.54, 7.11, 26.06], [2.3, 5.86, 25.62], [1.52, 7.12, 39.56], [3.8, 5.88, 38.46], [0.01, 4.64, 37.97], [0.02, 4.64, 36.43], [3.05, 4.64, 35.92], [3.06, 4.64, 34.39], [3.81, 5.88, 33.87], [3.81, 5.88, 32.34], [0.01, 4.64, 31.82], [0.02, 4.64, 30.28], [3.05, 4.64, 29.77], [3.06, 4.64, 28.22], [3.82, 5.88, 27.72], [3.81, 5.88, 26.07], [0.03, 4.63, 25.81], [3.8, 5.88, 39.56], [3.8, 0.93, 38.46], [0.01, 7.12, 37.97], [0.02, 7.12, 36.43], [3.05, 7.12, 35.92], [3.06, 7.12, 34.39], [3.81, 0.93, 33.87], [3.81, 0.93, 32.34], [0.01, 7.12, 31.82], [0.02, 7.12, 30.28], [3.05, 7.12, 29.77], [3.06, 7.12, 28.21], [3.82, 0.92, 27.71], [3.84, 0.92, 26.1], [0.03, 7.12, 25.6], [3.8, 0.93, 39.56]], "relaxed_positions_A": [[0.0, 6.94, 7.38], [4.55, 4.42, 6.52], [2.28, 3.75, 7.95], [2.28, 0.88, 8.08], [2.28, 7.42, 10.74], [2.28, 4.64, 10.65], [0.0, 3.74, 12.0], [0.0, 0.95, 12.0], [4.55, 0.02, 14.63], [4.55, 4.66, 14.63], [2.28, 3.74, 15.94], [2.28, 0.95, 15.94], [2.28, 0.02, 18.57], [2.28, 4.66, 18.57], [4.55, 3.56, 19.67], [0.0, 0.84, 20.0], [0.01, 7.35, 22.92], [4.54, 4.72, 22.22], [2.26, 4.66, 23.67], [2.29, 1.38, 23.4], [1.49, 2.21, 38.36], [2.25, 0.97, 37.88], [2.26, 0.97, 36.34], [0.73, 0.97, 35.82], [0.74, 0.97, 34.29], [1.5, 2.21, 33.78], [1.5, 2.21, 32.24], [2.26, 0.97, 31.72], [2.26, 0.97, 30.18], [0.74, 0.97, 29.67], [0.74, 0.96, 28.13], [1.5, 2.2, 27.64], [1.51, 2.21, 26.08], [2.27, 0.99, 25.57], [1.48, 2.21, 39.46], [1.49, 4.69, 38.36], [2.25, 3.45, 37.88], [2.26, 3.45, 36.34], [0.73, 3.45, 35.82], [0.74, 3.45, 34.29], [1.5, 4.69, 33.78], [1.5, 4.69, 32.24], [2.26, 3.45, 31.72], [2.26, 3.45, 30.18], [0.74, 3.45, 29.67], [0.74, 3.45, 28.14], [1.5, 4.69, 27.63], [1.51, 4.69, 26.05], [2.27, 3.44, 25.67], [1.48, 4.69, 39.46], [3.77, 3.45, 38.36], [-0.03, 2.21, 37.88], [-0.02, 2.21, 36.34], [3.01, 2.21, 35.82], [3.02, 2.21, 34.29], [3.77, 3.45, 33.78], [3.78, 3.45, 32.24], [-0.02, 2.21, 31.72], [-0.02, 2.21, 30.18], [3.01, 2.21, 29.67], [3.02, 2.21, 28.13], [3.77, 3.45, 27.65], [3.79, 3.45, 26.05], [0.0, 2.21, 25.69], [3.76, 3.45, 39.46], [1.49, 7.16, 38.36], [2.25, 5.93, 37.88], [2.26, 5.93, 36.34], [0.73, 5.93, 35.82], [0.74, 5.93, 34.29], [1.5, 7.17, 33.78], [1.5, 7.17, 32.24], [2.26, 5.93, 31.72], [2.26, 5.93, 30.18], [0.74, 5.93, 29.67], [0.75, 5.93, 28.11], [1.51, 7.17, 27.59], [1.51, 7.16, 25.98], [2.27, 5.91, 25.51], [1.48, 7.16, 39.46], [3.77, 5.93, 38.36], [-0.03, 4.69, 37.88], [-0.02, 4.69, 36.34], [3.01, 4.69, 35.82], [3.02, 4.69, 34.29], [3.77, 5.93, 33.78], [3.78, 5.93, 32.24], [-0.02, 4.69, 31.72], [-0.02, 4.69, 30.18], [3.01, 4.69, 29.67], [3.02, 4.69, 28.12], [3.79, 5.93, 27.61], [3.78, 5.93, 25.96], [-0.0, 4.68, 25.68], [3.76, 5.93, 39.46], [3.77, 0.97, 38.36], [-0.03, 7.16, 37.88], [-0.02, 7.17, 36.34], [3.01, 7.17, 35.82], [3.02, 7.17, 34.29], [3.77, 0.97, 33.78], [3.78, 0.97, 32.24], [-0.02, 7.17, 31.72], [-0.02, 7.17, 30.18], [3.01, 7.17, 29.67], [3.02, 7.16, 28.11], [3.78, 0.97, 27.62], [3.8, 0.97, 26.03], [-0.0, 7.17, 25.59], [3.76, 0.97, 39.46]], "largest_force_eV_per_A": 0.236}, "spins_of_the_dangling_bonds": ["from a start with parallel spins, and in our DFT code's spheres, the 6 atoms with dangling bonds on C's joining face keep 0.37 µB when it's bare, and 0.01 to 0.33 µB, of both signs, in the joined cell", "spin on the dangling bonds of its joining face lowers C's bare slab by 1.21 J/m², once it's relaxed again", "starting the dangling bonds with spin lowers the joined cell by 0.13 J/m², once it's relaxed again"], "notes_on_the_results": {"warnings": ["Alone, the slab of C has states deep in its gap, as a face that isn't fully reconstructed does. Its bare levels, the dipole and the work may therefore be far from a real surface's, and so may the line-up where the crystals hardly bond.", "The dangling bonds' spins were started only in the collinear ways that the method names, on structures that were found without them. r²SCAN often favours magnetism too much, and the real face may have none."], "why_null": "Values of work_of_separation_J_per_m2 that aren't known to be sound are left out."}, "run_times": ["structure search with the learned potential PET-MAD and D3 (110 atoms): 357 s on 16 vCPUs (AMD EPYC).", "r²SCAN+rVV10 potentials and edges of a bulk crystal in our DFT code, 2 runs (2 to 4 atoms): 7 to 13 s each on 16 vCPUs (AMD EPYC).", "HSE06 band edges of a bulk crystal in our DFT code, 2 runs (2 to 4 atoms): 4 to 11 s each on 16 vCPUs (AMD EPYC).", "r²SCAN+rVV10 relaxation of a slab in our DFT code, 5 runs (20 to 110 atoms): 17 to 632 s each on 16 vCPUs (AMD EPYC, Intel Xeon).", "r²SCAN+rVV10 single point of a slab in our DFT code, 3 runs (20 to 110 atoms): 18 to 117 s each on 16 vCPUs (Intel Xeon).", "r²SCAN+rVV10 single point of a slab, from further starts of its spins, in our DFT code, 4 runs (90 to 110 atoms): 106 to 619 s each on 16 vCPUs (Intel Xeon).", "r²SCAN+rVV10 relaxation of a slab, from further starts of its spins, in our DFT code, 4 runs (90 to 110 atoms): 275 to 1,038 s each on 16 vCPUs (Intel Xeon).", "HSE06 band edges of MgTe, at listed points and over the zone, in our DFT code (4 atoms): 7 s on 16 vCPUs (Intel Xeon).", "HSE06 band edges of C, at listed points and over the zone, in our DFT code (2 atoms): 6 s on 16 vCPUs (AMD EPYC)."]}